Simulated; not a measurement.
{"series": "Reactions of SiH3N(CH3)2 in the gas: exchange at Si–N(CH3)2", "what_changes": "the other molecule", "about": "These values are gathered from the members' own records, and the series may have further members that aren't given here. A pair of members is compared in the methods that have both. The methods disagree on it if two put it in opposite orders, each by more than any stated margin, and it's otherwise too close to tell if one is within that margin. Signs are counted likewise. A percentage is null where the mean size is within the margin. Agreement between methods doesn't show that they're right.", "quantities": [{"quantity": "the reaction's enthalpy at 298 K, in kJ/mol", "methods_and_checks": ["Single points in def2-TZVPD in PySCF, on ωB97X-D3(BJ) structures (or in a few cases ωB97X-V's) that the learned potential OrbMol-v2 proposed, with harmonic thermal terms. Each is one reaction of free molecules in the gas, which was listed by rule, and the pair may react faster in another way. Against measurements on small molecules, ωB97M-V missed three of our five marks. Its reaction enthalpies are off by 7 kJ/mol on average (8%) in 27 cases with no transition metal, which passed, and by 20 (24%) in 14 with one, which missed. Its 16 rates of abstraction are off threefold on average, which passed. Its 12 other rates are off twentyfold, and their changes between like cases by 106%, which missed. The worst are its only two of transition metals: Ti(NMe2)4 with NH3 is ten million times too slow, for no known reason, and Fe(CO)4 with H2, which changes spin, 20,000 times too fast. Its 20 activation energies are off by 7 kJ/mol (42%), which missed. In that order CCSD(T), which lacks that Ti case, is off by 6%, 16%, elevenfold, eightfold and 21%. Four more cases have no calculated rate. Nearly all the rates are of silanes and germanes, and none is of Mo, W, Ru, Rh or Ir, nor of an exchange between centres, a silylation, an addition to an oxo or a transfer of O."], "members": [{"member": "SiH3N(CH3)2 + (CH3)2NNH2 → SiH3NHN(CH3)2 + HN(CH3)2", "ωB97M-V": -1.6, "PW6B95-D3(BJ)": -1.4, "PBE0-D3(BJ)": -1.2, "r²SCAN-D4": -1.7}, {"member": "SiH3N(CH3)2 + (CH3)3CNH2 → SiH3NHC(CH3)3 + HN(CH3)2", "ωB97M-V": 1.3, "PW6B95-D3(BJ)": 0.3, "PBE0-D3(BJ)": 1.4, "r²SCAN-D4": 1.8}, {"member": "SiH3N(CH3)2 + Al(C2H5)3 → SiH3CH2CH3 + Al(N(CH3)2)(C2H5)2", "note": "Its own record has doubts.", "ωB97M-V": -52.0, "PW6B95-D3(BJ)": -53.4, "PBE0-D3(BJ)": -52.8, "r²SCAN-D4": -55.6}, {"member": "SiH3N(CH3)2 + Al(CH3)3 → SiH3CH3 + Al(N(CH3)2)(CH3)2", "note": "Its own record has doubts.", "ωB97M-V": -48.5, "PW6B95-D3(BJ)": -49.8, "PBE0-D3(BJ)": -49.3, "r²SCAN-D4": -52.4}, {"member": "SiH3N(CH3)2 + AlH(CH3)2 → SiH4 + Al(N(CH3)2)(CH3)2", "note": "Its own record has doubts.", "ωB97M-V": -51.7, "PW6B95-D3(BJ)": -53.1, "PBE0-D3(BJ)": -51.9, "r²SCAN-D4": -56.7}, {"member": "SiH3N(CH3)2 + AlH3 → SiH4 + AlH2(N(CH3)2)", "note": "Its own record has doubts.", "ωB97M-V": -54.0, "PW6B95-D3(BJ)": -56.5, "PBE0-D3(BJ)": -55.3, "r²SCAN-D4": -60.7}, {"member": "SiH3N(CH3)2 + AlI3 → SiH3I + Al(N(CH3)2)I2", "note": "Its own record has doubts.", "ωB97M-V": 12.6, "PW6B95-D3(BJ)": 14.1, "PBE0-D3(BJ)": 13.0, "r²SCAN-D4": 11.4}, {"member": "SiH3N(CH3)2 + BH3 → SiH4 + BH2N(CH3)2", "ωB97M-V": -123.4, "PW6B95-D3(BJ)": -129.0, "PBE0-D3(BJ)": -128.3, "r²SCAN-D4": -128.7}, {"member": "SiH3N(CH3)2 + CH3C(O)OH → SiH3OC(CH3)(O) + HN(CH3)2", "note": "Its own record has doubts.", "ωB97M-V": -34.4, "PW6B95-D3(BJ)": -34.8, "PBE0-D3(BJ)": -30.0, "r²SCAN-D4": -34.7}, {"member": "SiH3N(CH3)2 + CH3CH(CH3)OH → SiH3OCH(CH3)2 + HN(CH3)2", "ωB97M-V": -40.6, "PW6B95-D3(BJ)": -41.1, "PBE0-D3(BJ)": -37.4, "r²SCAN-D4": -41.9}, {"member": "SiH3N(CH3)2 + CH3CH2OH → SiH3OCH2CH3 + HN(CH3)2", "ωB97M-V": -41.7, "PW6B95-D3(BJ)": -42.0, "PBE0-D3(BJ)": -38.2, "r²SCAN-D4": -43.4}, {"member": "SiH3N(CH3)2 + CH3OH → SiH3OCH3 + HN(CH3)2", "ωB97M-V": -40.8, "PW6B95-D3(BJ)": -41.0, "PBE0-D3(BJ)": -37.2, "r²SCAN-D4": -42.5}, {"member": "SiH3N(CH3)2 + CH3SH → SiH3SCH3 + HN(CH3)2", "note": "Its own record has doubts.", "ωB97M-V": -2.6, "PW6B95-D3(BJ)": -6.2, "PBE0-D3(BJ)": -9.9, "r²SCAN-D4": -7.8}, {"member": "SiH3N(CH3)2 + H2O2 → SiH3OOH + HN(CH3)2", "ωB97M-V": -31.0, "PW6B95-D3(BJ)": -31.2, "PBE0-D3(BJ)": -26.6, "r²SCAN-D4": -34.4}, {"member": "SiH3N(CH3)2 + HBr → SiH3Br + HN(CH3)2", "ωB97M-V": -36.2, "PW6B95-D3(BJ)": -39.4, "PBE0-D3(BJ)": -40.8, "r²SCAN-D4": -39.0}, {"member": "SiH3N(CH3)2 + HCOOH → SiH3OCHO + HN(CH3)2", "note": "Its own record has doubts.", "ωB97M-V": -32.9, "PW6B95-D3(BJ)": -33.2, "PBE0-D3(BJ)": -28.5, "r²SCAN-D4": -33.2}, {"member": "SiH3N(CH3)2 + HCl → SiH3Cl + HN(CH3)2", "note": "Its own record has doubts.", "ωB97M-V": -39.6, "PW6B95-D3(BJ)": -42.2, "PBE0-D3(BJ)": -42.1, "r²SCAN-D4": -42.3}, {"member": "SiH3N(CH3)2 + HI → SiH3I + HN(CH3)2", "note": "Its own record has doubts.", "ωB97M-V": -25.9, "PW6B95-D3(BJ)": -30.9, "PBE0-D3(BJ)": -34.3, "r²SCAN-D4": -30.3}, {"member": "SiH3N(CH3)2 + N2H4 → SiH3NHNH2 + HN(CH3)2", "ωB97M-V": 1.4, "PW6B95-D3(BJ)": 1.6, "PBE0-D3(BJ)": 1.9, "r²SCAN-D4": 0.9}, {"member": "SiH3N(CH3)2 + PH3 → PH2SiH3 + HN(CH3)2", "ωB97M-V": 33.9, "PW6B95-D3(BJ)": 28.5, "PBE0-D3(BJ)": 21.6, "r²SCAN-D4": 26.6}, {"member": "SiH3N(CH3)2 + Si2Cl6 → SiH3SiCl3 + SiCl3N(CH3)2", "ωB97M-V": -37.2, "PW6B95-D3(BJ)": -35.1, "PBE0-D3(BJ)": -35.4, "r²SCAN-D4": -36.0}, {"member": "SiH3N(CH3)2 + SiH(CH3)3 → SiH4 + Si(CH3)3(N(CH3)2)", "ωB97M-V": -13.6, "PW6B95-D3(BJ)": -10.6, "PBE0-D3(BJ)": -11.5, "r²SCAN-D4": -12.5}, {"member": "SiH3N(CH3)2 + SiH2Cl2 → SiH3Cl + SiH2ClN(CH3)2", "ωB97M-V": -19.9, "PW6B95-D3(BJ)": -19.7, "PBE0-D3(BJ)": -19.9, "r²SCAN-D4": -19.6}, {"member": "SiH3N(CH3)2 + SiH2Cl2 → SiH3SiHCl2 + HN(CH3)2", "ωB97M-V": 53.4, "PW6B95-D3(BJ)": 44.6, "PBE0-D3(BJ)": 36.1, "r²SCAN-D4": 44.2}, {"member": "SiH3N(CH3)2 + SiH2I2 → SiH3I + SiH2IN(CH3)2", "ωB97M-V": -24.1, "PW6B95-D3(BJ)": -22.0, "PBE0-D3(BJ)": -23.6, "r²SCAN-D4": -24.8}, {"member": "SiH3N(CH3)2 + SiH4 → Si2H6 + HN(CH3)2", "ωB97M-V": 53.2, "PW6B95-D3(BJ)": 44.8, "PBE0-D3(BJ)": 35.8, "r²SCAN-D4": 43.2}, {"member": "SiH3N(CH3)2 + SiHCl3 → SiH3SiCl3 + HN(CH3)2", "ωB97M-V": 50.0, "PW6B95-D3(BJ)": 41.2, "PBE0-D3(BJ)": 32.9, "r²SCAN-D4": 41.3}, {"member": "SiH3N(CH3)2 + Zn(C2H5)2 → SiH3CH2CH3 + Zn(N(CH3)2)(C2H5)", "ωB97M-V": 12.1, "PW6B95-D3(BJ)": 11.7, "PBE0-D3(BJ)": 9.1, "r²SCAN-D4": 6.6}], "agreement": {"margin": 4.0, "all methods": {"on_each_member's_sign": {"agree": 24, "disagree": 0, "too_close_to_tell": 4}, "on_each_pair's_order": {"agree": 329, "disagree": 3, "too_close_to_tell": 46}}, "PW6B95-D3(BJ) against ωB97M-V": {"on_each_member's_sign": {"agree": 24, "disagree": 0, "too_close_to_tell": 4}, "on_each_pair's_order": {"agree": 336, "disagree": 0, "too_close_to_tell": 42}, "mean_difference": -1.86, "mean_absolute_difference_as_percent_of_the_mean_size": 7.3, "mean_absolute_difference_in_changes_between_members_as_percent_of_their_mean_size": 8.4}, "PBE0-D3(BJ) against ωB97M-V": {"on_each_member's_sign": {"agree": 24, "disagree": 0, "too_close_to_tell": 4}, "on_each_pair's_order": {"agree": 331, "disagree": 3, "too_close_to_tell": 44}, "mean_difference": -2.45, "mean_absolute_difference_as_percent_of_the_mean_size": 13.1, "mean_absolute_difference_in_changes_between_members_as_percent_of_their_mean_size": 16.7}, "r²SCAN-D4 against ωB97M-V": {"on_each_member's_sign": {"agree": 24, "disagree": 0, "too_close_to_tell": 4}, "on_each_pair's_order": {"agree": 340, "disagree": 0, "too_close_to_tell": 38}, "mean_difference": -3.16, "mean_absolute_difference_as_percent_of_the_mean_size": 9.8, "mean_absolute_difference_in_changes_between_members_as_percent_of_their_mean_size": 8.8}}}, {"quantity": "the enthalpy of the fastest path's highest saddle over the free reactants at 298 K, in kJ/mol", "methods_and_checks": ["Single points in def2-TZVPD in PySCF, on ωB97X-D3(BJ) structures (or in a few cases ωB97X-V's) that the learned potential OrbMol-v2 proposed, with harmonic thermal terms. Each is one reaction of free molecules in the gas, which was listed by rule, and the pair may react faster in another way. Against measurements on small molecules, ωB97M-V missed three of our five marks. Its reaction enthalpies are off by 7 kJ/mol on average (8%) in 27 cases with no transition metal, which passed, and by 20 (24%) in 14 with one, which missed. Its 16 rates of abstraction are off threefold on average, which passed. Its 12 other rates are off twentyfold, and their changes between like cases by 106%, which missed. The worst are its only two of transition metals: Ti(NMe2)4 with NH3 is ten million times too slow, for no known reason, and Fe(CO)4 with H2, which changes spin, 20,000 times too fast. Its 20 activation energies are off by 7 kJ/mol (42%), which missed. In that order CCSD(T), which lacks that Ti case, is off by 6%, 16%, elevenfold, eightfold and 21%. Four more cases have no calculated rate. Nearly all the rates are of silanes and germanes, and none is of Mo, W, Ru, Rh or Ir, nor of an exchange between centres, a silylation, an addition to an oxo or a transfer of O."], "members": [{"member": "SiH3N(CH3)2 + (CH3)2NNH2 → SiH3NHN(CH3)2 + HN(CH3)2", "ωB97M-V": 91.7, "PW6B95-D3(BJ)": 94.4, "PBE0-D3(BJ)": 79.8, "r²SCAN-D4": 77.4}, {"member": "SiH3N(CH3)2 + (CH3)3CNH2 → SiH3NHC(CH3)3 + HN(CH3)2", "ωB97M-V": 102.7, "PW6B95-D3(BJ)": 103.7, "PBE0-D3(BJ)": 89.6, "r²SCAN-D4": 89.4}, {"member": "SiH3N(CH3)2 + Al(C2H5)3 → SiH3CH2CH3 + Al(N(CH3)2)(C2H5)2", "note": "Its own record has doubts.", "ωB97M-V": -0.8, "PW6B95-D3(BJ)": -6.0, "PBE0-D3(BJ)": -6.8, "r²SCAN-D4": -4.8}, {"member": "SiH3N(CH3)2 + Al(CH3)3 → SiH3CH3 + Al(N(CH3)2)(CH3)2", "note": "Its own record has doubts.", "ωB97M-V": 4.0, "PW6B95-D3(BJ)": 0.9, "PBE0-D3(BJ)": -2.7, "r²SCAN-D4": -2.3}, {"member": "SiH3N(CH3)2 + AlH(CH3)2 → SiH4 + Al(N(CH3)2)(CH3)2", "note": "Its own record has doubts.", "ωB97M-V": -45.8, "PW6B95-D3(BJ)": -51.7, "PBE0-D3(BJ)": -55.4, "r²SCAN-D4": -56.4}, {"member": "SiH3N(CH3)2 + AlH3 → SiH4 + AlH2(N(CH3)2)", "note": "Its own record has doubts.", "ωB97M-V": -45.0, "PW6B95-D3(BJ)": -51.7, "PBE0-D3(BJ)": -56.0, "r²SCAN-D4": -57.7}, {"member": "SiH3N(CH3)2 + CH3C(O)OH → SiH3OC(CH3)(O) + HN(CH3)2", "note": "Its own record has doubts.", "ωB97M-V": -26.4, "PW6B95-D3(BJ)": -20.2, "PBE0-D3(BJ)": -32.0, "r²SCAN-D4": -37.7}, {"member": "SiH3N(CH3)2 + CH3CH(CH3)OH → SiH3OCH(CH3)2 + HN(CH3)2", "ωB97M-V": 50.8, "PW6B95-D3(BJ)": 54.8, "PBE0-D3(BJ)": 43.6, "r²SCAN-D4": 39.1}, {"member": "SiH3N(CH3)2 + CH3CH2OH → SiH3OCH2CH3 + HN(CH3)2", "ωB97M-V": 51.2, "PW6B95-D3(BJ)": 54.9, "PBE0-D3(BJ)": 43.8, "r²SCAN-D4": 39.1}, {"member": "SiH3N(CH3)2 + CH3OH → SiH3OCH3 + HN(CH3)2", "ωB97M-V": 51.3, "PW6B95-D3(BJ)": 54.9, "PBE0-D3(BJ)": 43.9, "r²SCAN-D4": 38.7}, {"member": "SiH3N(CH3)2 + CH3SH → SiH3SCH3 + HN(CH3)2", "note": "Its own record has doubts.", "ωB97M-V": 63.7, "PW6B95-D3(BJ)": 63.6, "PBE0-D3(BJ)": 47.6, "r²SCAN-D4": 48.3}, {"member": "SiH3N(CH3)2 + H2O2 → SiH3OOH + HN(CH3)2", "ωB97M-V": 40.5, "PW6B95-D3(BJ)": 44.4, "PBE0-D3(BJ)": 36.0, "r²SCAN-D4": 27.6}, {"member": "SiH3N(CH3)2 + HCOOH → SiH3OCHO + HN(CH3)2", "note": "Its own record has doubts.", "ωB97M-V": -29.5, "PW6B95-D3(BJ)": -23.7, "PBE0-D3(BJ)": -35.5, "r²SCAN-D4": -41.3}, {"member": "SiH3N(CH3)2 + HCl → SiH3Cl + HN(CH3)2", "note": "Its own record has doubts.", "ωB97M-V": -23.8, "PW6B95-D3(BJ)": -19.6, "PBE0-D3(BJ)": -32.0, "r²SCAN-D4": -33.9}, {"member": "SiH3N(CH3)2 + HI → SiH3I + HN(CH3)2", "note": "Its own record has doubts.", "ωB97M-V": -19.5, "PW6B95-D3(BJ)": -23.0, "PBE0-D3(BJ)": -32.5, "r²SCAN-D4": -26.2}, {"member": "SiH3N(CH3)2 + N2H4 → SiH3NHNH2 + HN(CH3)2", "ωB97M-V": 92.5, "PW6B95-D3(BJ)": 94.9, "PBE0-D3(BJ)": 80.5, "r²SCAN-D4": 77.1}, {"member": "SiH3N(CH3)2 + PH3 → PH2SiH3 + HN(CH3)2", "ωB97M-V": 131.1, "PW6B95-D3(BJ)": 130.7, "PBE0-D3(BJ)": 113.0, "r²SCAN-D4": 117.2}, {"member": "SiH3N(CH3)2 + Si2Cl6 → SiH3SiCl3 + SiCl3N(CH3)2", "ωB97M-V": 106.4, "PW6B95-D3(BJ)": 102.4, "PBE0-D3(BJ)": 107.1, "r²SCAN-D4": 117.3}, {"member": "SiH3N(CH3)2 + SiH(CH3)3 → SiH4 + Si(CH3)3(N(CH3)2)", "ωB97M-V": 111.5, "PW6B95-D3(BJ)": 108.6, "PBE0-D3(BJ)": 103.7, "r²SCAN-D4": 106.4}, {"member": "SiH3N(CH3)2 + SiH2Cl2 → SiH3Cl + SiH2ClN(CH3)2", "ωB97M-V": 33.8, "PW6B95-D3(BJ)": 32.8, "PBE0-D3(BJ)": 29.7, "r²SCAN-D4": 35.6}, {"member": "SiH3N(CH3)2 + SiH2Cl2 → SiH3SiHCl2 + HN(CH3)2", "ωB97M-V": 134.1, "PW6B95-D3(BJ)": 131.6, "PBE0-D3(BJ)": 120.5, "r²SCAN-D4": 132.8}, {"member": "SiH3N(CH3)2 + SiH2I2 → SiH3I + SiH2IN(CH3)2", "ωB97M-V": 44.6, "PW6B95-D3(BJ)": 42.1, "PBE0-D3(BJ)": 37.5, "r²SCAN-D4": 46.9}, {"member": "SiH3N(CH3)2 + SiH4 → Si2H6 + HN(CH3)2", "ωB97M-V": 173.9, "PW6B95-D3(BJ)": 170.2, "PBE0-D3(BJ)": 150.8, "r²SCAN-D4": 159.4}, {"member": "SiH3N(CH3)2 + SiHCl3 → SiH3SiCl3 + HN(CH3)2", "ωB97M-V": 110.5, "PW6B95-D3(BJ)": 110.4, "PBE0-D3(BJ)": 109.0, "r²SCAN-D4": 121.4}, {"member": "SiH3N(CH3)2 + Zn(C2H5)2 → SiH3CH2CH3 + Zn(N(CH3)2)(C2H5)", "ωB97M-V": 64.3, "PW6B95-D3(BJ)": 61.3, "PBE0-D3(BJ)": 58.2, "r²SCAN-D4": 56.6}], "agreement": {"margin": 4.0, "all methods": {"on_each_member's_sign": {"agree": 23, "disagree": 0, "too_close_to_tell": 2}, "on_each_pair's_order": {"agree": 268, "disagree": 6, "too_close_to_tell": 26}}, "PW6B95-D3(BJ) against ωB97M-V": {"on_each_member's_sign": {"agree": 23, "disagree": 0, "too_close_to_tell": 2}, "on_each_pair's_order": {"agree": 285, "disagree": 0, "too_close_to_tell": 15}, "mean_difference": -0.284, "mean_absolute_difference_as_percent_of_the_mean_size": 5.0, "mean_absolute_difference_in_changes_between_members_as_percent_of_their_mean_size": 6.2}, "PBE0-D3(BJ) against ωB97M-V": {"on_each_member's_sign": {"agree": 23, "disagree": 0, "too_close_to_tell": 2}, "on_each_pair's_order": {"agree": 278, "disagree": 0, "too_close_to_tell": 22}, "mean_difference": -9.06, "mean_absolute_difference_as_percent_of_the_mean_size": 13.8, "mean_absolute_difference_in_changes_between_members_as_percent_of_their_mean_size": 8.1}, "r²SCAN-D4 against ωB97M-V": {"on_each_member's_sign": {"agree": 23, "disagree": 0, "too_close_to_tell": 2}, "on_each_pair's_order": {"agree": 277, "disagree": 6, "too_close_to_tell": 17}, "mean_difference": -7.91, "mean_absolute_difference_as_percent_of_the_mean_size": 15.1, "mean_absolute_difference_in_changes_between_members_as_percent_of_their_mean_size": 11.1}}}]}